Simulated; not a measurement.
{"material": "R-3m RbHoO₂(10-14) on I4₁/a CaZnF₄(112)", "family": "junctions of semiconductors and insulators", "design": {"substrate": "CaZnF4", "film": "RbHoO2", "fit": 1}, "method": "One abrupt interface between two stoichiometric slabs in vacuum, at 0 K, with the film strained to the substrate. Indices are on the axes of each space group's standard setting. Each crystal was relaxed beforehand in r²SCAN+rVV10 in VASP. The learned potential PET-MAD ranked its faces and endings, and with D3 chose the arrangement, and but for magnetic metals and some other magnets set the film's thinning and inner displacements and each slab's far face, which DFT holds as they are. r²SCAN+rVV10 in our DFT code (PAW, 480 eV, dipole correction) relaxed up to 6 Å on each side of the interface, and the same atoms of each slab alone, for up to three pairs of endings. The values are those of the pair with the highest work of separation less the cost of its two cuts, which is the potential's less what the bare slabs gain in DFT. Band edges are those of the unstrained bulk crystals in HSE06, plus any spin–orbit shift from r²SCAN in VASP, lined up by the atoms' potentials in each slab's middle, and followed to the interface along any field there.", "check_against_measurements": {"summary": "The valence offsets were compared with published measurements on 103 pairs, whatever face was measured, and the conduction offsets on 40, many of them derived from measured gaps. They were 0.91 and 0.93 eV off (root mean square). Half of the valence offsets were within 0.38 eV, but 19 missed by over 1 eV, and the worst by 3.9 eV. Sorted afterwards, those with a face that is said to be made neutral by a partly filled plane, or with a warning of a field, did no better than predicting no change, and those with a gap of over 6 eV were about 1.2 eV off. The work and the dipole are unchecked. About a fifth of the library was added after this comparison: most of its magnets, ordered alloys and semimetals, every crystal of over 24 atoms, and those with Pr, Nd or a noble gas.", "properties": {"valence offset": {"bar": "missed, with a mean error in a change of 0.92 eV, against a bar of 0.35 and 1.76 for predicting no change", "least_change_taken_as_resolved": "0.95 eV"}, "conduction offset": {"bar": "missed, with a mean error in a change of 0.70 eV, against a bar of 0.35 and 1.42 for predicting no change", "least_change_taken_as_resolved": "0.95 eV"}}}, "known_limit": "Where our DFT code holds a lanthanide's 4f shell in the core, it uses pslibrary's PAW files with an added f projector. That projector was set by agreement with VASP, so a repeat in VASP isn't wholly independent. Our DFT code often warns that a k-mesh, which is shifted off Γ, lacks the crystal's symmetry. For 107 bulk crystals with that warning, the HSE06 gaps were within 0.1 eV of VASP's. Its effect on the slabs is untested.", "warnings": ["The 4f electrons of Ho are held in the core, as for a trivalent atom, by pslibrary's PAW files with an added f projector that was set by agreement with VASP.", "Nothing tests how far the two crystals would react in time, or whether this interface could be grown. Other faces, endings or oxygen contents can give very different values."], "substrate": {"formula": "CaZnF4", "space_group": "I4_1/a", "lattice_lengths_A": [5.239, 5.239, 10.921], "face": "(112)", "cells_in_the_ending": 1, "outer_planes_before_relaxing": "F, F₂ at 0.4 Å, F at 0.8 Å, Ca₂Zn₂ at 1.2 Å", "on_the_relaxed_bare_face": "each element's outermost atom lies at a depth of 0.0 Å for F, 1.1 Å for Ca and 1.2 Å for Zn", "hse06_gap_eV": 7.82, "r2scan_rvv10_gap_without_spin_orbit_coupling_eV": 6.02, "spin_orbit_coupling_included": true, "bare_ionisation_energy_eV": 10.42, "bare_electron_affinity_eV": 2.59}, "film": {"formula": "RbHoO2", "space_group": "R-3m", "lattice_lengths_A": [3.446, 3.446, 19.424], "face": "(10-14)", "cells_in_the_ending": 1, "outer_planes_before_relaxing": "RbHoO, O at 0.5 Å, RbHoO at 2.7 Å", "on_the_relaxed_bare_face": "each element's outermost atom lies at a depth of 0.0 Å for Rb, 0.3 Å for O and 0.6 Å for Ho", "note": "The lattice lengths are the unstrained crystal's, and the bare levels the strained film's.", "hse06_gap_eV": 5.06, "r2scan_rvv10_gap_without_spin_orbit_coupling_eV": 4.07, "spin_orbit_coupling_included": true, "bare_ionisation_energy_eV": 4.3, "bare_electron_affinity_eV": -0.77}, "fit": "2 cells of RbHoO₂(10-14) on 1 of CaZnF₄(112), with [1-210] along [11-1], in 48.9 Å² and 136 atoms; the film is strained by −2.5% and −4.2% in the plane and +2.4% along its normal", "values": {"valence_offset_eV": 3.21, "conduction_offset_eV": 0.45, "work_of_separation_J_per_m2": 0.99, "shortest_distance_across_A": 1.91, "interface_dipole_eV": -2.91, "alignment": "staggered (type II), with the lower conduction edge in CaZnF₄ and the higher valence edge in RbHoO₂"}, "standard_errors": {}, "definitions": {"valence_offset_eV": "The film's valence edge less the substrate's.", "conduction_offset_eV": "The film's conduction edge less the substrate's.", "work_of_separation_J_per_m2": "The energy to part the interface into two relaxed slabs, with the film still strained.", "shortest_distance_across_A": "The shortest distance between an atom of the substrate and one of the film.", "interface_dipole_eV": "How far joining raises the film's levels against the substrate's, from where a common vacuum level puts them."}, "search": ["the learned potential PET-MAD, with D3's dispersion, relaxed 32 placings, and has a work of separation of 1.06 J/m² for this one", "CaZnF₄ ends, before relaxing and in one cell of its face, in F, F₂ at 0.4 Å, F at 0.8 Å, Ca₂Zn₂ at 1.2 Å", "RbHoO₂ ends, before relaxing and in one cell of its face, in RbHoO, O at 0.5 Å, RbHoO at 2.7 Å", "the potential has no spin, and was given Y in place of Ho"], "other_endings": [], "bonding": "shortest distance across 1.91 Å (O–Zn, the film's atom first); contacts within 1.17 times their covalent radii and 0.7 Å of both atoms' shortest: O–Zn 2.0 per nm² at 1.91 Å, Ho–F 4.1 per nm² at 2.35–2.38 Å, Rb–F 4.1 per nm² at 2.51–2.72 Å, O–Ca 2.0 per nm² at 2.78 Å", "structure": {"cell_A": [[6.599, 0.0, 0.0], [0.0, 7.41, 0.0], [0.0, 0.0, 51.84]], "symbols": "F F F F Ca Ca Zn Zn F F F F F F F F Ca Ca Zn Zn F F F F F F F F Ca Ca Zn Zn F F F F F F F F Ca Ca Zn Zn F F F F F F F F Ca Ca Zn Zn F F F F F F F F Ca Ca Zn Zn F F F F O Rb Ho O O Rb Ho O O Rb Ho O O Rb Ho O O Rb Ho O O Rb Ho O O Rb Ho O O Rb Ho O O Rb Ho O O Rb Ho O O Rb Ho O O Rb Ho O O Rb Ho O O Rb Ho O O Rb Ho O O Rb Ho O", "substrate_atoms": 72, "positions_from_the_learned_potential_A": [[4.36, 2.46, 6.55], [0.54, 7.21, 7.33], [4.39, 5.48, 7.01], [0.6, 4.02, 7.31], [6.09, 1.92, 7.73], [3.01, 3.8, 7.67], [6.12, 5.58, 7.74], [2.54, 0.09, 8.22], [1.88, 1.85, 8.03], [4.43, 0.43, 8.57], [2.3, 5.7, 8.72], [4.92, 3.53, 8.98], [6.23, 5.89, 9.68], [2.41, 3.48, 10.17], [6.48, 1.53, 9.99], [2.49, 0.29, 10.43], [1.56, 5.53, 10.88], [4.9, 0.02, 10.81], [1.51, 1.95, 10.87], [4.79, 3.73, 10.87], [3.91, 5.4, 11.24], [0.01, 3.92, 11.62], [4.28, 2.05, 11.68], [0.27, 7.13, 12.02], [1.67, 2.13, 12.78], [4.33, 7.19, 13.14], [1.92, 5.28, 13.15], [4.64, 3.93, 13.6], [3.66, 1.85, 13.93], [0.36, 3.7, 13.93], [3.66, 5.56, 13.93], [0.36, -0.0, 13.93], [5.97, 1.63, 14.26], [2.1, 0.28, 14.72], [6.29, 5.78, 14.72], [2.35, 3.43, 15.09], [3.75, 5.84, 15.84], [6.41, 3.48, 16.21], [4.0, 1.57, 16.21], [0.12, 0.22, 16.67], [5.74, 5.56, 17.0], [2.44, -0.0, 17.0], [5.74, 1.85, 17.0], [2.44, 3.7, 17.0], [1.46, 5.33, 17.33], [4.18, 3.98, 17.79], [1.77, 2.08, 17.79], [4.43, 7.13, 18.16], [5.83, 2.13, 18.91], [1.83, 7.25, 19.26], [6.05, 5.3, 19.3], [2.22, 3.93, 19.69], [1.25, 1.91, 20.09], [4.49, 3.72, 20.08], [1.25, 5.57, 19.88], [4.66, 0.11, 20.0], [3.55, 1.64, 20.36], [6.31, 0.36, 20.98], [3.88, 5.92, 20.81], [6.38, 3.32, 21.28], [1.25, 5.52, 21.83], [3.81, 3.6, 22.42], [1.64, 1.91, 22.45], [4.27, 0.46, 23.03], [3.26, 5.74, 22.94], [6.52, 0.69, 23.2], [3.25, 2.08, 23.58], [0.17, 4.23, 22.97], [5.58, 5.7, 23.58], [1.77, 4.2, 24.18], [5.87, 2.81, 24.03], [1.73, 7.06, 23.89], [1.76, 0.26, 44.88], [0.12, 2.5, 45.29], [0.11, 6.25, 44.56], [1.76, 4.67, 44.42], [0.11, 6.15, 42.38], [1.76, 1.01, 42.15], [1.76, 4.61, 42.1], [0.11, 3.16, 41.74], [1.76, 4.68, 39.75], [0.11, 6.87, 39.45], [0.11, 3.16, 39.45], [1.76, 1.64, 39.15], [0.11, 3.16, 37.15], [1.76, 5.35, 36.85], [1.76, 1.64, 36.85], [0.11, 0.12, 36.55], [1.76, 1.63, 34.55], [0.11, 3.82, 34.25], [0.11, 0.12, 34.24], [1.76, 6.01, 33.95], [0.11, 0.11, 31.94], [1.76, 2.3, 31.64], [1.76, 6.0, 31.64], [0.11, 4.48, 31.34], [1.76, 6.03, 29.36], [0.12, 0.84, 28.98], [0.11, 4.54, 28.98], [1.78, 3.05, 28.63], [0.07, 4.61, 26.73], [5.03, 6.75, 26.01], [5.11, 3.08, 26.32], [0.13, 1.59, 26.33], [5.06, 0.26, 44.88], [3.42, 2.5, 45.29], [3.41, 6.25, 44.56], [5.06, 4.67, 44.42], [3.41, 6.15, 42.38], [5.06, 1.01, 42.15], [5.06, 4.61, 42.1], [3.41, 3.16, 41.74], [5.06, 4.68, 39.75], [3.41, 6.87, 39.45], [3.41, 3.16, 39.45], [5.06, 1.64, 39.15], [3.41, 3.16, 37.15], [5.06, 5.35, 36.85], [5.06, 1.64, 36.85], [3.41, 0.12, 36.55], [5.06, 1.63, 34.55], [3.41, 3.82, 34.25], [3.41, 0.12, 34.24], [5.06, 6.01, 33.95], [3.41, 0.11, 31.94], [5.06, 2.3, 31.64], [5.06, 6.0, 31.64], [3.41, 4.48, 31.34], [5.06, 6.04, 29.37], [3.43, 0.8, 28.95], [3.42, 4.54, 28.97], [5.05, 3.02, 28.65], [3.45, 4.58, 26.74], [1.76, 6.78, 26.38], [1.72, 3.16, 26.32], [3.38, 1.89, 25.48]], "relaxed_positions_A": [[4.36, 2.46, 6.55], [0.54, 7.21, 7.33], [4.39, 5.48, 7.01], [0.6, 4.02, 7.31], [6.09, 1.92, 7.73], [3.01, 3.8, 7.67], [6.12, 5.58, 7.74], [2.54, 0.09, 8.22], [1.88, 1.85, 8.03], [4.43, 0.43, 8.57], [2.3, 5.7, 8.72], [4.92, 3.53, 8.98], [6.23, 5.89, 9.68], [2.41, 3.48, 10.17], [6.48, 1.53, 9.99], [2.49, 0.29, 10.43], [1.56, 5.53, 10.88], [4.9, 0.02, 10.81], [1.51, 1.95, 10.87], [4.79, 3.73, 10.87], [3.91, 5.4, 11.24], [0.01, 3.92, 11.62], [4.28, 2.05, 11.68], [0.27, 7.13, 12.02], [1.67, 2.13, 12.78], [4.33, 7.19, 13.14], [1.92, 5.28, 13.15], [4.64, 3.93, 13.6], [3.66, 1.85, 13.93], [0.36, 3.7, 13.93], [3.66, 5.56, 13.93], [0.36, 0.0, 13.93], [5.97, 1.63, 14.26], [2.1, 0.28, 14.72], [6.29, 5.78, 14.72], [2.35, 3.43, 15.09], [3.75, 5.84, 15.84], [6.41, 3.48, 16.21], [4.0, 1.57, 16.21], [0.12, 0.22, 16.67], [5.74, 5.56, 17.0], [2.44, 0.0, 17.0], [5.74, 1.85, 17.0], [2.44, 3.7, 17.0], [1.46, 5.33, 17.33], [4.18, 3.98, 17.79], [1.77, 2.08, 17.79], [4.43, 7.13, 18.16], [5.83, 2.13, 18.91], [1.77, 7.26, 19.23], [6.05, 5.31, 19.27], [2.2, 3.93, 19.64], [1.24, 1.91, 20.12], [4.47, 3.72, 20.08], [1.24, 5.57, 19.88], [4.7, 0.12, 20.03], [3.54, 1.64, 20.3], [6.32, 0.38, 21.03], [3.86, 5.92, 20.75], [6.37, 3.39, 21.24], [1.3, 5.49, 21.8], [3.74, 3.61, 22.32], [1.58, 1.96, 22.46], [4.28, 0.5, 22.91], [3.29, 5.75, 22.91], [6.51, 0.76, 23.36], [3.25, 2.07, 23.53], [0.18, 4.27, 22.96], [5.6, 5.75, 23.53], [1.78, 4.19, 24.15], [5.74, 2.92, 23.95], [1.76, 7.07, 23.8], [1.77, 0.19, 44.7], [0.13, 2.44, 45.1], [0.12, 6.18, 44.38], [1.77, 4.61, 44.24], [0.12, 6.08, 42.19], [1.77, 0.94, 41.97], [1.77, 4.54, 41.92], [0.12, 3.09, 41.56], [1.77, 4.62, 39.57], [0.12, 6.8, 39.27], [0.12, 3.1, 39.27], [1.77, 1.58, 38.97], [0.12, 3.09, 36.97], [1.77, 5.28, 36.67], [1.77, 1.57, 36.67], [0.12, 0.06, 36.37], [1.77, 1.57, 34.36], [0.12, 3.76, 34.06], [0.12, 0.05, 34.06], [1.77, 5.94, 33.76], [0.12, 0.05, 31.76], [1.77, 2.23, 31.46], [1.77, 5.94, 31.46], [0.12, 4.42, 31.16], [1.77, 5.93, 29.18], [0.12, 0.75, 28.82], [0.12, 4.46, 28.86], [1.78, 2.96, 28.47], [0.08, 4.51, 26.61], [5.03, 6.64, 26.04], [5.11, 3.01, 26.24], [0.14, 1.51, 26.02], [5.07, 0.19, 44.7], [3.43, 2.44, 45.1], [3.42, 6.18, 44.38], [5.07, 4.61, 44.24], [3.42, 6.08, 42.19], [5.07, 0.94, 41.97], [5.07, 4.54, 41.92], [3.42, 3.09, 41.56], [5.07, 4.62, 39.57], [3.42, 6.8, 39.27], [3.42, 3.1, 39.27], [5.07, 1.58, 38.97], [3.42, 3.09, 36.97], [5.07, 5.28, 36.67], [5.07, 1.57, 36.67], [3.42, 0.06, 36.37], [5.07, 1.57, 34.36], [3.42, 3.76, 34.06], [3.42, 0.05, 34.06], [5.07, 5.94, 33.76], [3.42, 0.05, 31.76], [5.07, 2.23, 31.46], [5.07, 5.94, 31.46], [3.42, 4.42, 31.16], [5.07, 5.95, 29.18], [3.42, 0.72, 28.87], [3.43, 4.45, 28.85], [5.06, 2.93, 28.5], [3.46, 4.49, 26.62], [1.77, 6.68, 26.28], [1.73, 3.08, 26.22], [3.39, 1.81, 25.41]], "largest_force_eV_per_A": 0.049}, "notes_on_the_results": {"warnings": ["In the slab of RbHoO₂, the elements' potentials have shifted from the bulk's by amounts that differ by 0.35 eV, and their mean places its edges."]}, "run_times": ["structure search with the learned potential PET-MAD and D3 (136 atoms): 271 s on 16 vCPUs (AMD EPYC).", "r²SCAN+rVV10 potentials and edges of a bulk crystal in our DFT code, 2 runs (4 to 12 atoms): 5 to 9 s each on 16 vCPUs (AMD EPYC).", "HSE06 band edges of a bulk crystal in our DFT code (12 atoms): 11 s on 16 vCPUs (AMD EPYC).", "HSE06 band edges of a bulk crystal in our DFT code (4 atoms): 18 s on 16 vCPUs (AMD EPYC).", "r²SCAN+rVV10 relaxation of a slab in our DFT code, 3 runs (64 to 136 atoms): 52 to 583 s each on 16 vCPUs (AMD EPYC, Intel Xeon).", "r²SCAN+rVV10 single point of a slab in our DFT code, 3 runs (64 to 136 atoms): 74 to 332 s each on 16 vCPUs (Intel Xeon)."]}